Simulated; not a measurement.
{"formula": "SnAs2O7", "space_group": "P2_1/c", "property": "elastic stiffness", "method": {"name": "r²SCAN, from the stresses under strains of about 1% with the atoms relaxed, at 0 K", "program": "dft", "known_error": "In our tests of r²SCAN on semiconductors and insulators without moments, the bulk modulus was typically 6% from the measured one (167 crystals), and the shear modulus 4%, mostly too high (57)."}, "notes": ["The constants are the independent ones, in Voigt's notation, with x along a and y in the plane of a and b.", "The first three moduli are a polycrystal's, as Hill's means of Reuss's and Voigt's bounds, and they give the sound speeds and the Debye temperature. The hydrostatic bulk modulus is a single crystal's, in the limit of zero pressure. The minimum conductivity is Cahill's estimate of what vibrations alone would carry in the same solid fully disordered, at high temperature, and isn't the crystal's.", "An elastically stable crystal can still have unstable vibrations.", "The values leave out spin–orbit coupling.", "The remaining notes are on the crystal's structure and ground state.", "The gap in r²SCAN is typically 20 to 30% too narrow, by our tests."], "caution": "The crystal's structure or ground state is in some doubt; see the notes after the results.", "values": {"bulk_modulus_GPa": 37.0, "shear_modulus_GPa": 35.4, "young_modulus_GPa": 80.6, "poisson_ratio": 0.14, "elastically_stable": true, "elastic_constants_GPa": {"C11": 94.3, "C12": 28.7, "C13": -1.8, "C22": 73.6, "C23": 10.0, "C33": 92.4, "C44": 34.0, "C55": 28.8, "C66": 48.4, "C15": 0.2, "C25": -4.2, "C35": 5.5, "C46": 8.7}, "density_g_per_cm3": 4.51, "hydrostatic_bulk_modulus_GPa": 36.9, "bulk_modulus_bounds_GPa": [36.9, 37.1], "shear_modulus_bounds_GPa": [33.7, 37.1], "universal_anisotropy_index": 0.51, "bulk_over_shear_modulus": 1.04, "young_moduli_along_x_y_z_GPa": [82.6, 62.8, 89.3], "linear_compressibilities_along_x_y_z_per_TPa": [8.04, 9.05, 10.0], "longitudinal_sound_speed_km_per_s": 4.32, "transverse_sound_speed_km_per_s": 2.8, "mean_sound_speed_km_per_s": 3.08, "debye_temperature_K": 380, "minimum_lattice_thermal_conductivity_W_per_m_K": 0.95}, "structure": {"cell": {"a": 5.163, "b": 13.093, "c": 9.683, "beta": 121.03}, "sites": [["Sn", "4e", 0.1447, 0.154, 0.3453], ["As", "4e", 0.262, 0.6868, 0.5647], ["As", "4e", 0.3745, 0.0159, 0.6918], ["O", "4e", 0.0497, 0.1801, 0.1166], ["O", "4e", 0.1415, 0.5303, 0.2484], ["O", "4e", 0.2009, 0.7468, 0.1926], ["O", "4e", 0.22, 0.1165, 0.5692], ["O", "4e", 0.3122, 0.5598, 0.6318], ["O", "4e", 0.4191, 0.2192, 0.9292], ["O", "4e", 0.4848, 0.5731, 0.1101]], "relaxed_in": "r²SCAN", "starting_structure": "a guess, made by putting other elements into another crystal's structure, and relaxing or resizing it with learned potentials"}, "ground_state": {"method": "r²SCAN", "program": "dft", "energy_above_hull_meV_per_atom": 0, "magnetic_order": "none"}, "notes_on_the_results": {"notes": ["The remaining notes are on the crystal's structure and ground state.", "Learned potentials relaxed some other structures of this formula and put them higher, and DFT didn't calculate them, so one may still be lower."]}, "run_times": {"this_property": ["r²SCAN relaxation in a fixed cell for the elastic constants, 9 runs (40 atoms, 36 k-points): from 37 s (4 steps) to 1.9 min (6 steps) on 16 vCPUs (Intel Xeon), summing to 9.8 min."]}}